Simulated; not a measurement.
{"formula": "Pb3O2(SO3)", "space_group": "Cmc2_1", "property": "band gap", "method": {"name": "HSE06, without phonons or spin–orbit coupling, but for the values that name the coupling", "program": "dft", "known_error": "In our tests on 56 compounds of Tl, Pb or Bi, HSE06 without spin–orbit coupling missed the measured gap by 0.5 eV on average, and was usually too wide."}, "notes": ["HSE06's band edges were sought on its k-mesh, at points where the ground state's bands lie at or near their edges, and where its own levels pointed to a narrower gap. So a place that symmetry doesn't fix is usually taken from those bands, and is only rough.", "The change that spin–orbit coupling makes to the gap is from HSE06 made self-consistent with it.", "In our tests on 16 gaps under 4 eV, HSE06 with the coupling was 0.2 eV narrower than measured on average, and it can be 1 eV narrower in an ionic crystal.", "Coordinates of k are in the reciprocal axes of the conventional cell."], "values": {"band_gap_eV": 3.69, "gap_type": "direct", "valence_top_at": "near k = (0.12, 0, 0)", "conduction_bottom_at": "near k = (0.12, 0, 0)", "least_direct_gap_eV": 3.69, "band_gap_with_spin_orbit_eV": 3.46, "least_direct_gap_with_spin_orbit_eV": 3.46}, "structure": {"cell": {"a": 10.174, "b": 10.622, "c": 5.728}, "sites": [["Pb", "4a", 0, 0.118, 0], ["Pb", "8b", 0.2436, 0.3865, -0.002], ["S", "4a", 0, 0.3638, 0.4426], ["O", "4a", 0, 0.2252, 0.5156], ["O", "8b", 0.1213, 0.4198, 0.5661], ["O", "8b", 0.1385, 0.0018, 0.7567]], "relaxed_in": "r²SCAN+rVV10", "starting_structure": "a guess, made by putting other elements into another crystal's structure, and relaxing or resizing it with learned potentials"}, "ground_state": {"method": "r²SCAN+rVV10", "program": "dft", "energy_above_hull_meV_per_atom": 59, "band_gap_eV": 3.09, "band_gap_with_spin_orbit_eV": 2.81, "magnetic_order": "none"}, "run_times": {"this_property": ["HSE06 single point with band energies, 2 runs (18 atoms): 15 s (16 k-points, bands at 2 k-points) and 36 s (3×3×3 k-mesh, bands at 3 k-points) on 16 vCPUs.", "HSE06+SOC single point with band energies (18 atoms, 3×3×3 k-mesh, bands at 3 k-points): 57 s on 32 vCPUs (AMD EPYC).", "Together these used 44 vCPU-minutes."]}}